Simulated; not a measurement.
{"reaction": "HfH3(CH3O) + BH3 → HfH4 + BH2OCH3", "what": "Exchange of ligands in the gas: CH3O on Hf changes places with H on the B of BH3.", "about": "One reaction of two uncharged molecules in the gas. The first is a precursor for atomic layer or chemical vapour deposition, a fragment of one or the product of its earlier exchanges, and the other a co-reactant, etchant, by-product or radical that it may meet. Such reactions run where doses overlap, and are only analogues of those on a surface. The reaction was listed by rule, so the same pair may react faster in another way, and its molecules may never have been made. Each is taken as a monomer, though some, such as BH3 and many of Al's, dimerise. Formulas show which atoms are joined, and no multiple bonds.", "method": {"program": "PySCF 2.15.1, in Gaussian basis sets with density fitting. Elements beyond Kr have scalar-relativistic core potentials, and lighter ones no relativity.", "search": "The learned potential OrbMol-v2 searched each molecule's shapes, conformers and spins. It sought the path from random guesses with the bonds half made, and by drawing the free molecules together, and followed each saddle down on both sides. Isomers of one complex are taken to interconvert freely.", "structures": "The lowest few forms of each molecule and the lowest path's saddles were relaxed in ωB97X-D3(BJ), in def2-TZVP with def2-SVP on C and H. So were that path's intermediates, and the reactants' complex and the deepest one where the potential binds them by over 34 kJ/mol, in one whole spin. That functional also gave the harmonic vibrations (by finite differences), the dipoles, the Mayer bond orders and the Hirshfeld charges, whose free atoms are spherical, spin-restricted Hartree–Fock ones.", "energies": "Single points on those structures in def2-TZVPD, with no counterpoise correction. ωB97M-V is the main method, and each molecule has the spin that is lowest in it. Open shells are unrestricted, and so is a singlet saddle, pair's complex or molecule with a partly filled d shell, where ωB97X-D3(BJ) finds that lower. Those states were tested for stability only in that functional, from which the others start. The d⁰ molecules of Cr, Ru and Os were tested too, unless a doubt says otherwise, but are taken as open shells only where all four functionals prefer that by 8 kJ/mol or more, since exact exchange favours it. Other singlet molecules are restricted and untested. r²SCAN has no exact exchange, and usually puts barriers too low. Spin–orbit coupling is left out, but for the levels of free O, OH and halogen atoms, which are from separate first-order PBE0 runs in our DFT code.", "CCSD(T)": "On restricted Hartree–Fock orbitals with a frozen core, in def2-TZVPP, plus MP2's change on going to def2-QZVPP. It isn't extrapolated to a complete basis. Transition metals' outer s and p shells, and the d shells of Ga to Br and In to I, are correlated in these valence bases with no counterpoise correction, which overbinds their saddles and complexes (by up to 26 kJ/mol, or 39%, in a few tests in MP2).", "thermal_terms": "Ideal gases at 1 bar, of rigid rotors with unscaled harmonic vibrations, each in one conformer. The entropy of modes under about 100 cm⁻¹ is damped by Grimme's formula. All the methods share these terms.", "rates": "Transition-state theory from the free reactants over each saddle, with Eckart's tunnelling. That is in series with their meeting, as hard spheres 5 Å across, and with the products' parting, by detailed balance with such a meeting (or for a single product, with its falling apart at kT/h). They're forward rates, in the limit of high pressure, with any complex in a steady state. An error of 10 kJ/mol changes one eightfold at 300 °C. The shared entropies' error can be tenfold too, and isn't in the spread."}, "known_errors": ["Against measurements on small molecules, ωB97M-V missed three of our five marks. Its reaction enthalpies are off by 7 kJ/mol on average (8%) in 27 cases with no transition metal, which passed, and by 20 (24%) in 14 with one, which missed. Its 16 rates of abstraction are off threefold on average, which passed. Its 12 other rates are off twentyfold, and their changes between like cases by 106%, which missed. The worst are its only two of transition metals: Ti(NMe2)4 with NH3 is ten million times too slow, for no known reason, and Fe(CO)4 with H2, which changes spin, 20,000 times too fast. Its 20 activation energies are off by 7 kJ/mol (42%), which missed. In that order CCSD(T), which lacks that Ti case, is off by 6%, 16%, elevenfold, eightfold and 21%. Four more cases have no calculated rate. Nearly all the rates are of silanes and germanes, and none is of Mo, W, Ru, Rh or Ir, nor of an exchange between centres, a silylation, an addition to an oxo or a transfer of O.", "In 47 random cases with a rate, most of them small, a separate search from other random starts gave one over ten times higher in 1 (2%), by 300,000 times, and over ten times lower in 2.", "DFT refines only the potential's lowest saddle for a stage, unless that fails. "], "molecules": {"HfH3(CH3O)": {"spin": "singlet", "reacting_bonds": ["Hf–O 1.88 Å, order 1.14"], "charges_e": ["Hf +0.73"], "dipole_D": 2.43, "symmetry_number": 3}, "BH3": {"spin": "singlet", "reacting_bonds": ["B–H 1.20 Å, order 0.98"], "charges_e": ["B +0.18"], "dipole_D": 0.0, "symmetry_number": 6}, "HfH4": {"spin": "singlet", "reacting_bonds": ["Hf–H 1.85 Å, order 0.96"], "charges_e": ["Hf +0.76"], "dipole_D": 0.01, "symmetry_number": 12}, "BH2OCH3": {"spin": "singlet", "reacting_bonds": ["B–O 1.34 Å, order 1.38"], "charges_e": ["B +0.19"], "dipole_D": 1.76, "symmetry_number": 1}}, "reaction_enthalpy_at_298_K_kJ_mol": {"ωB97M-V": 66.8, "PW6B95-D3(BJ)": 65.9, "PBE0-D3(BJ)": 65.4, "r²SCAN-D4": 70.8, "CCSD(T)": 78.1, "range": "12.7 kJ/mol, 18% of their mean size", "signs": "agree"}, "of_which_zero_point_kJ_mol": 3.2, "reaction_entropy_at_298_K_J_mol_K": -8.5, "ωB97M-V_reaction_free_energy_at_1_bar_kJ_mol": {"100 °C": 69.6, "200 °C": 70.0, "300 °C": 70.4, "400 °C": 70.7}, "paths": [{"whole_spin": "singlet", "tries": 64, "path": "The lowest found. A lower one may exist.", "stages": [{"no_barrier": "On the potential the free reactants can fall together into the products' complex with no barrier. ωB97X-D3(BJ) single points at 25 places on that approach, from +1 to -123 kJ/mol over those molecules in their lowest spins, show none over 4 kJ/mol, though one between two of them wouldn't show, and that functional and basis tend to bind more than ωB97M-V does."}], "lowest_complexes_found": [{"what": "the reactants' complex", "enthalpy_over_the_free_reactants_at_298_K_kJ_mol": {"ωB97M-V": -228.9, "PW6B95-D3(BJ)": -244.1, "PBE0-D3(BJ)": -249.9, "r²SCAN-D4": -249.1, "range": "21.0 kJ/mol, 9% of their mean size", "signs": "agree"}, "entropy_at_298_K_J_mol_K": -142.0, "parting": ["Hf–O 1.89 Å, order 1.16", "B–H 1.26 Å, order 0.68"], "forming": ["Hf–H 2.11 Å, order 0.29", "B–O 3.65 Å, order 0.00"], "other_bonds_between_the_two": ["Hf–B 2.31 Å, order 0.49", "Hf–H 2.15 Å, order 0.26", "H–B 1.25 Å, order 0.70"], "charge_on_the_first_reactants_atoms_e": 0.17}]}], "rates": {"no_saddle": "The methods enter only by the reaction's free energy, so their agreement says nothing of the rate's error.", "°C": [100, 200, 300, 400], "log10_rate_constant_cm3_per_molecule_and_s": {"ωB97M-V": [-19.2, -17.1, -15.7, -14.8], "PW6B95-D3(BJ)": [-19.0, -17.0, -15.7, -14.7], "PBE0-D3(BJ)": [-19.0, -16.9, -15.6, -14.7], "r²SCAN-D4": [-19.7, -17.5, -16.1, -15.1], "CCSD(T)": [-20.8, -18.4, -16.8, -15.7], "range": [1.8, 1.5, 1.2, 1.0]}, "ωB97M-V_log10_chance_per_collision": [-10.0, -7.9, -6.6, -5.7], "ωB97M-V_limited_at_300_°C_by": "the products' parting, so this is only a ceiling, and the need to line up can make the real rate far lower"}, "doubts": ["Some of these results are doubtful; see the notes after them."], "notes_on_the_results": {"doubts": ["At 100 °C and 1 bar a complex's free energy in ωB97M-V is 176 kJ/mol under both the free reactants' and the products'. So once collisions have cooled it the pair can be held there, and the products may come far more slowly than this rate, which counts only free reactants."]}, "run_times": ["search over shapes, conformers and spins, with the learned potential OrbMol-v2, 4 runs (4 to 9 atoms): 12 to 18 s each on 4 vCPUs (AMD EPYC).", "ωB97X-D3(BJ) relaxations and vibrations, and single points in four functionals, in PySCF, 4 runs (4 to 9 atoms): 14 to 253 s each on 4 vCPUs (AMD EPYC, Intel Xeon).", "search for a reaction's path, with the learned potential OrbMol-v2 (13 atoms): 233 s on 16 vCPUs (AMD EPYC).", "ωB97X-D3(BJ) single points along a path, in PySCF (13 atoms): 156 s on 8 vCPUs (AMD EPYC).", "ωB97X-D3(BJ) relaxation of a complex, its vibrations, and single points in four functionals, in PySCF (13 atoms): 581 s on 8 vCPUs (AMD EPYC).", "CCSD(T) in a triple-zeta basis, and MP2 in that and a quadruple-zeta one, in PySCF (9 atoms): 240 s on 8 vCPUs (AMD EPYC).", "CCSD(T) in a triple-zeta basis, and MP2 in that and a quadruple-zeta one, in PySCF, 3 runs (4 to 8 atoms): 5 to 63 s each on 4 vCPUs (AMD EPYC)."]}